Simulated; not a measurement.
{"formula": "Sr4PtTi3O12", "space_group": "P4/m", "property": "elastic stiffness", "method": {"name": "r²SCAN, from the stresses under small strains with the atoms relaxed, at 0 K", "program": "dft", "known_error": "In our tests of r²SCAN on semiconductors and insulators without moments, the bulk modulus was typically 6% from the measured one (167 crystals), and the shear modulus 4%, mostly too high (57)."}, "notes": ["The values leave out spin–orbit coupling.", "The remaining notes are on the crystal's structure and ground state.", "In our tests on compounds of Rh, Ir, Pd, Pt or Au with oxygen or a halogen, the gap in r²SCAN was typically 30 to 50% narrower than HSE06's, which may itself be too wide."], "caution": "Some of these results are doubtful; see the notes after them.", "structure": {"cell": {"a": 5.524, "c": 7.861}, "sites": [["Sr", "4i", 0, 0.5, 0.2533], ["Pt", "1a", 0, 0, 0], ["Ti", "1b", 0, 0, 0.5], ["Ti", "1c", 0.5, 0.5, 0], ["Ti", "1d", 0.5, 0.5, 0.5], ["O", "2g", 0, 0, 0.2536], ["O", "2h", 0.5, 0.5, 0.2508], ["O", "4j", 0.2194, 0.2879, 0], ["O", "4k", 0.2347, 0.7345, 0.5]], "relaxed_in": "r²SCAN", "starting_structure": "a guess, made by putting other elements into another crystal's structure, and relaxing or resizing it with learned potentials"}, "values": {"bulk_modulus_GPa": null, "shear_modulus_GPa": null, "young_modulus_GPa": null, "poisson_ratio": null, "elastically_stable": null, "elastic_constants_GPa": null, "density_g_per_cm3": 6.1}, "ground_state": {"method": "r²SCAN", "program": "dft", "energy_above_hull_meV_per_atom": 0, "magnetic_order": "none"}, "notes_on_the_results": {"notes": ["Two cells with opposite strains lie on average 0.09 meV per atom lower than they would if their stress were linear in the strain, so the stresses give no reliable elastic constants. That happens where the structure is a shallow saddle at 0 K, so that a small strain of either sign tips its atoms off their places.", "A linear fit to the stresses all the same gives, in GPa, C₁₁ = 306, C₁₂ = 112, C₁₃ = 135, C₃₃ = 315, C₄₄ = 70.8, C₆₆ = 109, C₁₆ = −6.3 (atoms relaxed under strains of about 1%, x along a and y in the plane of a and b). Hill's mean of those gives a bulk modulus of 188 GPa and a shear modulus of 85.1 GPa. These numbers may be far off, and don't count as results.", "The remaining notes are on the crystal's structure and ground state.", "The crystal's relaxation began in space group P-1 with 20 atoms in the primitive cell, and ended within 0.03 Å of the higher symmetry of space group P4/m."]}, "run_times": {"this_property": ["r²SCAN relaxation in a fixed cell for the elastic constants, 13 runs (20 atoms, 72 k-points): from 13 s (3 steps) to 48 s (11 steps) on 16 vCPUs (AMD EPYC), summing to 5.6 min."]}}